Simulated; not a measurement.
{"series": "Adsorption of OHx on hydroxylated bixbyite Y₂O₃(111), with 3.1 bridging OH per nm²", "what_changes": "the number of H", "about": "These values are gathered from the members' own records, and the series may have further members that aren't given here. A pair of members is compared in the methods that have both. The methods disagree on it if two put it in opposite orders, each by more than any stated margin, and it's otherwise too close to tell if one is within that margin. Signs are counted likewise. A percentage is null where the mean size is within the margin. Agreement between methods doesn't show that they're right.", "quantities": [{"quantity": "adsorption energy, in eV", "methods_and_checks": ["Plane-wave PAW DFT, with one adsorbate in a periodic slab's cell. A learned potential proposed the poses, r²SCAN+rVV10 relaxed the best, and the other functionals took its lowest structure, which they relaxed again on metals and left as it was elsewhere, so another form may be lower in them. Each value is for the lowest structure found in which the adsorbate stays whole, counted from the clean slab and the free adsorbate, and is negative for binding. A member that reacted in every start, or in effect in its lowest structure, is missing. Reactions weren't searched for and no barrier was calculated, so a member with no remark on a lower product may be only metastable too. Members can also differ in their cell, as each one's coverage shows, and unlike surfaces in their slab's thickness and in how fully they're ended."], "members": [{"member": "O", "note": "0.5 per nm²; O bonded to the surface's Y at 2.29 Å, with 1 Y–O bond of the slab opened, reaching below the outermost atoms; its class is unchecked against measurements", "r²SCAN+rVV10": -3.02, "rev-vdW-DF2": -3.28, "RPBE-D3": -2.81, "HSE06-D3": -2.84, "ωB97M-V": -2.89}, {"member": "OH", "note": "0.5 per nm²; O bonded to the surface's Y at 2.54 Å; its class is unchecked against measurements; its own record has a doubt", "r²SCAN+rVV10": -1.85, "rev-vdW-DF2": -2.15, "RPBE-D3": -1.87, "HSE06-D3": -1.15}, {"member": "H2O", "note": "0.5 per nm²; O bonded to the surface's Y at 2.41 Å, hydrogen-bonded, with 1 Y–O bond of the slab opened; the search also met a lower product of a reaction, at -1.14 eV in r²SCAN+rVV10; its class is unchecked against measurements", "r²SCAN+rVV10": -1.07, "rev-vdW-DF2": -0.98, "RPBE-D3": -0.91, "HSE06-D3": -1.08, "ωB97M-V": -1.0}], "agreement": {"margin": 0.05, "all methods": {"on_each_member's_sign": {"agree": 3, "disagree": 0}, "on_each_pair's_order": {"agree": 3, "disagree": 0}}, "rev-vdW-DF2 against r²SCAN+rVV10": {"on_each_member's_sign": {"agree": 3, "disagree": 0}, "on_each_pair's_order": {"agree": 3, "disagree": 0}, "mean_difference": -0.157, "mean_absolute_difference_as_percent_of_the_mean_size": 10.9, "mean_absolute_difference_in_changes_between_members_as_percent_of_their_mean_size": 20.0}, "RPBE-D3 against r²SCAN+rVV10": {"on_each_member's_sign": {"agree": 3, "disagree": 0}, "on_each_pair's_order": {"agree": 3, "disagree": 0}, "mean_difference": 0.117, "mean_absolute_difference_as_percent_of_the_mean_size": 6.6, "mean_absolute_difference_in_changes_between_members_as_percent_of_their_mean_size": 11.8}, "HSE06-D3 against r²SCAN+rVV10": {"on_each_member's_sign": {"agree": 3, "disagree": 0}, "on_each_pair's_order": {"agree": 3, "disagree": 0}, "mean_difference": 0.29, "mean_absolute_difference_as_percent_of_the_mean_size": 15.0, "mean_absolute_difference_in_changes_between_members_as_percent_of_their_mean_size": 36.4}, "ωB97M-V against r²SCAN+rVV10": {"on_each_member's_sign": {"agree": 2, "disagree": 0}, "on_each_pair's_order": {"agree": 1, "disagree": 0}, "mean_difference": 0.1, "mean_absolute_difference_as_percent_of_the_mean_size": 4.9, "mean_absolute_difference_in_changes_between_members_as_percent_of_their_mean_size": 3.1}}}]}